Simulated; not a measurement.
{"reaction": "MoHCp(CO)2 + CH3CH2I → MoH(C2H5)CpI(CO)2", "what": "Oxidative addition in the gas: the metal inserts into the C–I bond of CH3CH2I.", "abbreviations": {"Cp": "cyclopentadienyl, C5H5"}, "about": "One reaction of two uncharged molecules in the gas. The first is a precursor for atomic layer or chemical vapour deposition, a fragment of one or the product of its earlier exchanges, and the other a co-reactant, etchant, by-product or radical that it may meet. Such reactions run where doses overlap, and are only analogues of those on a surface. The reaction was listed by rule, so the same pair may react faster in another way, and its molecules may never have been made. Each is taken as a monomer, though some, such as BH3 and many of Al's, dimerise. Formulas show which atoms are joined, and no multiple bonds.", "method": {"program": "PySCF 2.15.1, in Gaussian basis sets with density fitting. Elements beyond Kr have scalar-relativistic core potentials, and lighter ones no relativity.", "search": "The learned potential OrbMol-v2 searched each molecule's shapes, conformers and spins. It sought the path from random guesses with the bonds half made, and by drawing the free molecules together, and followed each saddle down on both sides. Isomers of one complex are taken to interconvert freely.", "structures": "The lowest few forms of each molecule and the lowest path's saddles were relaxed in ωB97X-D3(BJ), in def2-TZVP with def2-SVP on C and H. So were that path's intermediates, and the reactants' complex and the deepest one where the potential binds them by over 34 kJ/mol, in one whole spin. That functional also gave the harmonic vibrations (by finite differences), the dipoles, the Mayer bond orders and the Hirshfeld charges, whose free atoms are spherical, spin-restricted Hartree–Fock ones.", "energies": "Single points on those structures in def2-TZVPD, with no counterpoise correction. ωB97M-V is the main method, and each molecule has the spin that is lowest in it. Open shells are unrestricted, and so is a singlet saddle, pair's complex or molecule with a partly filled d shell, where ωB97X-D3(BJ) finds that lower. Those states were tested for stability only in that functional, from which the others start. The d⁰ molecules of Cr, Ru and Os were tested too, unless a doubt says otherwise, but are taken as open shells only where all four functionals prefer that by 8 kJ/mol or more, since exact exchange favours it. Other singlet molecules are restricted and untested. r²SCAN has no exact exchange, and usually puts barriers too low. Spin–orbit coupling is left out, but for the levels of free O, OH and halogen atoms, which are from separate first-order PBE0 runs in our DFT code.", "thermal_terms": "Ideal gases at 1 bar, of rigid rotors with unscaled harmonic vibrations, each in one conformer. The entropy of modes under about 100 cm⁻¹ is damped by Grimme's formula. All the methods share these terms.", "rates": "Transition-state theory from the free reactants over each saddle, with Eckart's tunnelling. That is in series with their meeting, as hard spheres 5 Å across, and with the products' parting, by detailed balance with such a meeting (or for a single product, with its falling apart at kT/h). They're forward rates, in the limit of high pressure, with any complex in a steady state. An error of 10 kJ/mol changes one eightfold at 300 °C. The shared entropies' error can be tenfold too, and isn't in the spread."}, "known_errors": ["Against measurements on small molecules, ωB97M-V missed three of our five marks. Its reaction enthalpies are off by 7 kJ/mol on average (8%) in 27 cases with no transition metal, which passed, and by 20 (24%) in 14 with one, which missed. Its 16 rates of abstraction are off threefold on average, which passed. Its 12 other rates are off twentyfold, and their changes between like cases by 106%, which missed. The worst are its only two of transition metals: Ti(NMe2)4 with NH3 is ten million times too slow, for no known reason, and Fe(CO)4 with H2, which changes spin, 20,000 times too fast. Its 20 activation energies are off by 7 kJ/mol (42%), which missed. In that order CCSD(T), which lacks that Ti case, is off by 6%, 16%, elevenfold, eightfold and 21%. Four more cases have no calculated rate. Nearly all the rates are of silanes and germanes, and none is of Mo, W, Ru, Rh or Ir, nor of an exchange between centres, a silylation, an addition to an oxo or a transfer of O.", "In 47 random cases with a rate, most of them small, a separate search from other random starts gave one over ten times higher in 1 (2%), by 300,000 times, and over ten times lower in 2.", "DFT refines only the potential's lowest saddle for a stage, unless that fails. "], "molecules": {"MoHCp(CO)2": {"spin": "singlet", "other_spins_over_it_kJ_mol": {"triplet": {"ωB97M-V": 9.6, "PW6B95-D3(BJ)": 25.3, "PBE0-D3(BJ)": 18.6, "r²SCAN-D4": 17.5}}, "charges_e": ["Mo +0.36"], "dipole_D": 3.51, "symmetry_number": 1}, "CH3CH2I": {"spin": "singlet", "reacting_bonds": ["C–I 2.13 Å, order 1.03"], "charges_e": ["C -0.08"], "dipole_D": 1.91, "symmetry_number": 1}, "MoH(C2H5)CpI(CO)2": {"spin": "singlet", "reacting_bonds": ["Mo–C 2.26 Å, order 0.96", "Mo–I 2.77 Å, order 0.98"], "charges_e": ["Mo +0.38"], "dipole_D": 5.54, "symmetry_number": 1}}, "the_parted_bond_in_the_product": "C–I 3.22 Å, order 0.00", "reaction_enthalpy_at_298_K_kJ_mol": {"ωB97M-V": -135.0, "PW6B95-D3(BJ)": -132.7, "PBE0-D3(BJ)": -134.7, "r²SCAN-D4": -133.7, "range": "2.3 kJ/mol, 2% of their mean size", "signs": "agree"}, "of_which_zero_point_kJ_mol": 6.7, "reaction_entropy_at_298_K_J_mol_K": -188.7, "ωB97M-V_reaction_free_energy_at_1_bar_kJ_mol": {"100 °C": -64.2, "200 °C": -45.1, "300 °C": -26.2, "400 °C": -7.4}, "paths": [{"whole_spin": "singlet", "tries": 176, "path": "The lowest found. A lower one may exist.", "stages": [{"saddle_between": "the reactants' complex and the product, by descents on the potential, whose saddle is like this one", "imaginary_mode_cm-1": "435i", "enthalpy_over_the_free_reactants_at_298_K_kJ_mol": {"ωB97M-V": 34.8, "PW6B95-D3(BJ)": 15.0, "PBE0-D3(BJ)": 16.3, "r²SCAN-D4": 6.1, "range": "28.7 kJ/mol, 159% of their mean size", "signs": "agree"}, "of_which_zero_point_kJ_mol": 0.9, "entropy_at_298_K_J_mol_K": -186.3, "parting": ["C–I 2.63 Å, order 0.51"], "forming": ["Mo–C 3.00 Å, order 0.34", "Mo–I 2.79 Å, order 0.70"], "charge_on_the_first_reactants_atoms_e": -0.05, "structure_Å": "Mo 0.00 0.00 0.00; C -2.21 0.91 -0.16; H -2.43 1.96 0.06; C -1.83 0.40 -1.43; H -1.76 0.97 -2.35; C -1.59 -1.00 -1.27; H -1.32 -1.69 -2.07; C -1.81 -1.34 0.10; H -1.76 -2.34 0.53; C -2.18 -0.14 0.79; H -2.44 -0.05 1.85; C 0.71 -0.58 1.76; O 1.13 -0.95 2.77; C 1.26 -1.32 -0.69; O 2.00 -2.08 -1.12; H 0.87 0.62 -1.33; C 3.33 1.52 1.82; H 2.87 0.97 2.65; H 3.29 2.60 2.03; H 4.39 1.20 1.76; C 2.72 1.18 0.50; H 2.85 0.14 0.22; H 2.90 1.85 -0.34; I 0.54 2.62 0.81"}], "lowest_complexes_found": [{"what": "the reactants' complex", "enthalpy_over_the_free_reactants_at_298_K_kJ_mol": {"ωB97M-V": -102.5, "PW6B95-D3(BJ)": -105.1, "PBE0-D3(BJ)": -112.8, "r²SCAN-D4": -106.4, "range": "10.3 kJ/mol, 10% of their mean size", "signs": "agree"}, "entropy_at_298_K_J_mol_K": -173.3, "parting": ["C–I 2.13 Å, order 0.99"], "forming": ["Mo–C 3.87 Å, order 0.00", "Mo–I 2.72 Å, order 0.63"], "charge_on_the_first_reactants_atoms_e": -0.21}]}], "rates": {"°C": [100, 200, 300, 400], "log10_rate_constant_cm3_per_molecule_and_s": {"ωB97M-V": [-21.0, -19.9, -19.1, -18.6], "PW6B95-D3(BJ)": [-18.3, -17.7, -17.3, -17.0], "PBE0-D3(BJ)": [-18.4, -17.9, -17.4, -17.1], "r²SCAN-D4": [-17.0, -16.7, -16.5, -16.3], "range": [4.0, 3.2, 2.6, 2.3]}, "ωB97M-V_log10_chance_per_collision": [-11.4, -10.3, -9.6, -9.0], "ωB97M-V_limited_at_300_°C_by": "a saddle", "ωB97M-V_tunnelling_factor_at_the_highest_saddle": [1.1, 1.1, 1.1, 1.0]}, "doubts": ["A single product has to lose its energy in collisions, so at a reactor's low pressure the rate can be far lower, or the product may fall apart in another way.", "Only side-on paths were sought, and none by attack on the carbon's back or by radicals."], "run_times": ["search over shapes, conformers and spins, with the learned potential OrbMol-v2, 3 runs (8 to 24 atoms): 19 to 159 s each on 4 vCPUs (AMD EPYC, Intel Xeon).", "ωB97X-D3(BJ) relaxations and vibrations, and single points in four functionals, in PySCF (16 atoms): 6,035 s on 8 vCPUs (AMD EPYC).", "ωB97X-D3(BJ) relaxations and vibrations, and single points in four functionals, in PySCF (8 atoms): 100 s on 4 vCPUs (AMD EPYC).", "ωB97X-D3(BJ) relaxations and vibrations, and single points in four functionals, in PySCF (24 atoms): 6,251 s on 16 vCPUs (AMD EPYC).", "search for a reaction's path, with the learned potential OrbMol-v2, 2 runs (24 atoms): 1,265 to 1,416 s each on 16 vCPUs (AMD EPYC).", "ωB97X-D3(BJ) saddle search and vibrations, and single points in four functionals, in PySCF (24 atoms): 2,621 s on 16 vCPUs (AMD EPYC).", "ωB97X-D3(BJ) relaxation of a complex, its vibrations, and single points in four functionals, in PySCF (24 atoms): 4,577 s on 16 vCPUs (AMD EPYC)."]}